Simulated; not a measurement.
{"series": "Adsorption of ZnEt2 on Ru(0001)", "what_changes": "how the surface is ended", "about": "These values are gathered from the members' own records, and the series may have further members that aren't given here. A pair of members is compared in the methods that have both. The methods disagree on it if two put it in opposite orders, each by more than any stated margin, and it's otherwise too close to tell if one is within that margin. Signs are counted likewise. A percentage is null where the mean size is within the margin. Agreement between methods doesn't show that they're right.", "quantities": [{"quantity": "adsorption energy, in eV", "methods_and_checks": ["Plane-wave PAW DFT, with one adsorbate in a periodic slab's cell. A learned potential proposed the poses, r²SCAN+rVV10 relaxed the best, and the other functionals took its lowest structure, which they relaxed again on metals and left as it was elsewhere, so another form may be lower in them. Each value is for the lowest structure found in which the adsorbate stays whole, counted from the clean slab and the free adsorbate, and is negative for binding. A member that reacted in every start, or in effect in its lowest structure, is missing. Reactions weren't searched for and no barrier was calculated, so a member with no remark on a lower product may be only metastable too. Members can also differ in their cell, as each one's coverage shows, and unlike surfaces in their slab's thickness and in how fully they're ended."], "members": [{"member": "Ru(0001), with a full layer of H in fcc hollows", "note": "0.6 per nm²; no bond to the surface; its class is unchecked against measurements", "r²SCAN+rVV10": -0.63, "rev-vdW-DF2": -0.51, "vdW-DF2": -0.48}, {"member": "Ru(0001), with a quarter layer of O in hcp hollows (2×2)", "note": "0.6 per nm²; H bonded to the surface's Ru at 1.93 Å; the search also met a lower product of a reaction, at -2.17 eV in r²SCAN+rVV10; its class is unchecked against measurements", "r²SCAN+rVV10": -1.52, "rev-vdW-DF2": -1.17, "vdW-DF2": -0.81}], "agreement": {"margin": 0.05, "all methods": {"on_each_member's_sign": {"agree": 2, "disagree": 0}, "on_each_pair's_order": {"agree": 1, "disagree": 0}}, "rev-vdW-DF2 against r²SCAN+rVV10": {"on_each_member's_sign": {"agree": 2, "disagree": 0}, "on_each_pair's_order": {"agree": 1, "disagree": 0}, "mean_difference": 0.235, "mean_absolute_difference_as_percent_of_the_mean_size": 21.9, "mean_absolute_difference_in_changes_between_members_as_percent_of_their_mean_size": 25.8}, "vdW-DF2 against r²SCAN+rVV10": {"on_each_member's_sign": {"agree": 2, "disagree": 0}, "on_each_pair's_order": {"agree": 1, "disagree": 0}, "mean_difference": 0.43, "mean_absolute_difference_as_percent_of_the_mean_size": 40.0, "mean_absolute_difference_in_changes_between_members_as_percent_of_their_mean_size": 62.9}}}]}